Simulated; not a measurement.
{"material": "P2₁/c Bi₂O₃(10-1) on R-3m Ge₄As₂Te₇(0001)", "family": "junctions of semiconductors and insulators", "design": {"substrate": "Ge4As2Te7", "film": "Bi2O3", "fit": 1}, "method": "One abrupt interface between two stoichiometric slabs in vacuum, at 0 K, with the film strained to the substrate. Indices are on the axes of each space group's standard setting. Each crystal was relaxed beforehand in r²SCAN+rVV10 in VASP. The learned potential PET-MAD ranked its faces and endings, and with D3 chose the arrangement, and but for magnetic metals and some other magnets set the film's thinning and inner displacements and each slab's far face, which DFT holds as they are. r²SCAN+rVV10 in our DFT code (PAW, 480 eV, dipole correction) relaxed up to 6 Å on each side of the interface, and the same atoms of each slab alone, for up to three pairs of endings. The values are those of the pair with the highest work of separation less the cost of its two cuts, which is the potential's less what the bare slabs gain in DFT. Band edges are those of the unstrained bulk crystals in HSE06, plus any spin–orbit shift, lined up by the atoms' potentials in each slab's middle, and followed to the interface along any field there. The spin–orbit shifts of Ge₄As₂Te₇ and Bi₂O₃ are HSE06's own, on that build. They're how far the whole zone's edges move, against the mean potential, when the coupling is turned on.", "check_against_measurements": {"summary": "The valence offsets were compared with published measurements on 103 pairs, whatever face was measured, and the conduction offsets on 40, many of them derived from measured gaps. They were 0.91 and 0.93 eV off (root mean square). Half of the valence offsets were within 0.38 eV, but 19 missed by over 1 eV, and the worst by 3.9 eV. Sorted afterwards, those with a face that is said to be made neutral by a partly filled plane, or with a warning of a field, did no better than predicting no change, and those with a gap of over 6 eV were about 1.2 eV off. The work and the dipole are unchecked. About a fifth of the library was added after this comparison: most of its magnets, ordered alloys and semimetals, every crystal of over 24 atoms, and those with Pr, Nd or a noble gas.", "properties": {"valence offset": {"bar": "missed, with a mean error in a change of 0.92 eV, against a bar of 0.35 and 1.76 for predicting no change", "least_change_taken_as_resolved": "0.95 eV"}, "conduction offset": {"bar": "missed, with a mean error in a change of 0.70 eV, against a bar of 0.35 and 1.42 for predicting no change", "least_change_taken_as_resolved": "0.95 eV"}}}, "known_limit": "Our DFT code often warns that a k-mesh, which is shifted off Γ, lacks the crystal's symmetry. For 107 bulk crystals with that warning, the HSE06 gaps were within 0.1 eV of VASP's. Its effect on the slabs is untested.", "warnings": ["Nothing tests how far the two crystals would react in time, or whether this interface could be grown. Other faces, endings or oxygen contents can give very different values."], "caution": "Some of these results are doubtful; see the notes after them.", "substrate": {"formula": "Ge4As2Te7", "space_group": "R-3m", "lattice_lengths_A": [4.142, 4.142, 70.963], "face": "(0001)", "cells_in_the_ending": 1, "outer_planes_before_relaxing": "Te, As at 1.5 Å", "on_the_relaxed_bare_face": "each element's outermost atom lies at a depth of 0.0 Å for Te, 1.5 Å for As and 5.1 Å for Ge", "hse06_gap_eV": 0.12, "r2scan_rvv10_gap_without_spin_orbit_coupling_eV": 0.11, "spin_orbit_coupling_included": true, "bare_ionisation_energy_eV": 4.52, "bare_electron_affinity_eV": 4.4}, "film": {"formula": "Bi2O3", "space_group": "P2_1/c", "lattice_lengths_A": [5.869, 8.058, 7.445], "face": "(10-1)", "cells_in_the_ending": 1, "outer_planes_before_relaxing": "BiO, BiO at 0.7 Å, O at 1.0 Å, O₂ at 1.9 Å (the cut goes through a plane of Bi₂O₂, and leaves it partly filled, with BiO)", "on_the_relaxed_bare_face": "each element's outermost atom lies at a depth of 0.0 Å for O and 0.1 Å for Bi", "note": "The lattice lengths are the unstrained crystal's, and the bare levels the strained film's.", "hse06_gap_eV": 2.94, "r2scan_rvv10_gap_without_spin_orbit_coupling_eV": 2.6, "spin_orbit_coupling_included": true, "bare_ionisation_energy_eV": 5.47, "bare_electron_affinity_eV": 2.53}, "fit": "1 cell of Bi₂O₃(10-1) on 4 of Ge₄As₂Te₇(0001), with [101] along [10-10], in 59.4 Å² and 122 atoms; the film is strained by +2.8% and −4.3% in the plane and +1.3% along its normal", "values": {"valence_offset_eV": -1.17, "conduction_offset_eV": 1.65, "work_of_separation_J_per_m2": 0.25, "shortest_distance_across_A": 3.18, "interface_dipole_eV": -0.22, "alignment": "straddling (type I), with the lower conduction edge in Ge₄As₂Te₇ and the higher valence edge in Ge₄As₂Te₇"}, "standard_errors": {}, "definitions": {"valence_offset_eV": "The film's valence edge less the substrate's.", "conduction_offset_eV": "The film's conduction edge less the substrate's.", "work_of_separation_J_per_m2": "The energy to part the interface into two relaxed slabs, with the film still strained.", "shortest_distance_across_A": "The shortest distance between an atom of the substrate and one of the film.", "interface_dipole_eV": "How far joining raises the film's levels against the substrate's, from where a common vacuum level puts them."}, "search": ["the learned potential PET-MAD, with D3's dispersion, relaxed 32 placings, and has a work of separation of 0.24 J/m² for this one", "Ge₄As₂Te₇ ends, before relaxing and in one cell of its face, in Te, As at 1.5 Å", "Bi₂O₃ ends, before relaxing and in one cell of its face, in BiO, BiO at 0.7 Å, O at 1.0 Å, O₂ at 1.9 Å (the cut goes through a plane of Bi₂O₂, and leaves it partly filled, with BiO)"], "other_endings": [], "bonding": "shortest distance across 3.18 Å (O–Te, the film's atom first); contacts within 1.17 times their covalent radii and 0.7 Å of both atoms' shortest: none", "structure": {"cell_A": [[0.0, 7.175, 0.0], [-8.285, 0.0, 0.0], [0.0, 0.0, 56.0]], "symbols": "Te As Te Ge Te Ge Te Ge Te Ge Te As Te Te As Te Ge Te Ge Te Ge Te Ge Te As Te Te As Te Ge Te Ge Te Ge Te Ge Te As Te Te As Te Ge Te Ge Te Ge Te Ge Te As Te Bi O Bi O O O O Bi Bi O O Bi Bi O O O O Bi Bi O O Bi Bi O O O O Bi Bi O O Bi Bi O O O O Bi Bi O O Bi Bi O O O O Bi Bi O O Bi Bi O O O O Bi Bi O O Bi Bi O O O O Bi O Bi", "substrate_atoms": 52, "positions_from_the_learned_potential_A": [[-8.28, 0.0, 6.85], [-4.14, 2.39, 8.39], [-2.07, 1.2, 10.22], [-4.14, 0.0, 11.89], [-4.14, 2.39, 13.68], [-2.07, 1.2, 15.4], [-4.14, 0.0, 17.16], [-4.14, 2.39, 18.92], [-2.07, 1.2, 20.63], [-2.07, 3.59, 22.43], [-4.11, 2.39, 24.09], [-2.14, 1.22, 25.95], [-6.22, 3.59, 27.5], [-2.07, 3.59, 6.85], [-6.21, 5.98, 8.39], [-4.14, 4.78, 10.22], [-6.21, 3.59, 11.89], [-6.21, 5.98, 13.68], [-4.14, 4.78, 15.4], [-6.21, 3.59, 17.16], [-6.21, 5.98, 18.92], [-4.14, 4.78, 20.63], [-4.14, 7.17, 22.43], [-6.22, 5.98, 24.1], [-4.17, 4.77, 25.9], [-8.2, 7.17, 27.51], [-4.14, 0.0, 6.85], [-8.28, 2.39, 8.39], [-6.21, 1.2, 10.22], [-8.28, 0.0, 11.89], [-8.28, 2.39, 13.68], [-6.21, 1.2, 15.4], [0.0, 0.0, 17.16], [-8.28, 2.39, 18.92], [-6.21, 1.2, 20.63], [-6.21, 3.59, 22.43], [-8.27, 2.4, 24.1], [-6.32, 1.2, 25.95], [-2.09, 3.6, 27.44], [-6.21, 3.59, 6.85], [-2.07, 5.98, 8.39], [-8.28, 4.78, 10.22], [-2.07, 3.59, 11.89], [-2.07, 5.98, 13.68], [0.0, 4.78, 15.4], [-2.07, 3.59, 17.16], [-2.07, 5.98, 18.92], [-0.0, 4.78, 20.63], [-0.0, 7.17, 22.43], [-2.07, 5.97, 24.09], [-8.25, 4.81, 25.97], [-4.18, 7.16, 27.41], [-1.42, 3.47, 49.06], [-2.16, 5.61, 49.15], [-0.51, 6.57, 48.39], [-1.27, 1.42, 48.16], [-8.02, 4.3, 48.09], [-4.15, 0.56, 46.97], [-2.46, 3.57, 47.25], [-3.62, 5.5, 46.95], [-6.18, 1.05, 46.51], [-1.6, 6.44, 46.55], [-5.64, 3.25, 46.34], [-2.23, 1.56, 46.25], [-7.47, 4.17, 45.88], [-6.34, 6.12, 45.64], [-0.09, 2.02, 45.38], [-3.5, 5.3, 44.74], [-5.72, 1.24, 44.43], [-4.45, 3.01, 44.16], [-1.5, 5.67, 43.82], [-6.22, 4.09, 43.71], [-2.09, 0.67, 43.66], [-5.65, 6.27, 43.59], [-0.32, 1.76, 43.2], [-1.52, 3.55, 42.91], [-7.62, 6.64, 42.71], [-4.32, 2.75, 41.95], [-2.13, 5.85, 41.74], [-3.35, 0.46, 41.45], [-6.31, 3.2, 41.08], [-1.57, 1.56, 41.02], [-5.69, 5.4, 40.93], [-2.19, 3.71, 40.85], [-7.49, 6.43, 40.48], [-6.35, 1.1, 40.17], [-0.19, 4.15, 39.98], [-3.47, 0.33, 39.22], [-5.6, 3.38, 39.04], [-4.45, 5.22, 38.72], [-1.47, 0.76, 38.36], [-6.25, 6.25, 38.28], [-2.09, 2.91, 38.2], [-5.64, 1.28, 38.13], [-0.32, 4.01, 37.76], [-1.52, 5.8, 37.47], [-7.62, 1.71, 37.26], [-4.32, 5.0, 36.5], [-2.13, 0.92, 36.29], [-3.35, 2.71, 36.0], [-6.3, 5.37, 35.61], [-1.57, 3.8, 35.57], [-5.72, 0.38, 35.52], [-2.15, 5.97, 35.38], [-7.49, 1.44, 35.04], [-6.24, 3.22, 34.76], [-0.14, 6.33, 34.47], [-3.56, 2.46, 33.84], [-5.58, 5.52, 33.57], [-4.46, 0.29, 33.34], [-1.42, 2.94, 33.0], [-6.29, 1.21, 32.88], [-2.05, 5.21, 32.65], [-5.77, 3.41, 32.68], [-0.04, 6.15, 32.23], [-1.2, 0.89, 32.04], [-7.78, 3.9, 32.2], [-3.92, 0.16, 31.16], [-2.42, 3.05, 31.1], [-3.16, 5.08, 30.8], [-1.47, 6.02, 30.07], [-2.23, 1.03, 30.21]], "relaxed_positions_A": [[-8.28, 0.0, 6.85], [-4.14, 2.39, 8.39], [-2.07, 1.2, 10.22], [-4.14, 0.0, 11.89], [-4.14, 2.39, 13.68], [-2.07, 1.2, 15.4], [-4.14, 0.0, 17.16], [-4.14, 2.39, 18.92], [-2.07, 1.2, 20.63], [-2.07, 3.59, 22.43], [-4.1, 2.38, 24.12], [-2.19, 1.31, 25.94], [-6.25, 3.56, 27.53], [-2.07, 3.59, 6.85], [-6.21, 5.98, 8.39], [-4.14, 4.78, 10.22], [-6.21, 3.59, 11.89], [-6.21, 5.98, 13.68], [-4.14, 4.78, 15.4], [-6.21, 3.59, 17.16], [-6.21, 5.98, 18.92], [-4.14, 4.78, 20.63], [-4.14, 7.17, 22.43], [-6.23, 5.95, 24.13], [-4.11, 4.84, 25.93], [-8.19, 7.15, 27.56], [-4.14, 0.0, 6.85], [-8.28, 2.39, 8.39], [-6.21, 1.2, 10.22], [-8.28, 0.0, 11.89], [-8.28, 2.39, 13.68], [-6.21, 1.2, 15.4], [0.0, 0.0, 17.16], [-8.28, 2.39, 18.92], [-6.21, 1.2, 20.63], [-6.21, 3.59, 22.43], [-8.27, 2.38, 24.12], [-6.35, 1.24, 26.01], [-2.11, 3.61, 27.48], [-6.21, 3.59, 6.85], [-2.07, 5.98, 8.39], [-8.28, 4.78, 10.22], [-2.07, 3.59, 11.89], [-2.07, 5.98, 13.68], [0.0, 4.78, 15.4], [-2.07, 3.59, 17.16], [-2.07, 5.98, 18.92], [0.0, 4.78, 20.63], [0.0, 7.17, 22.43], [-2.08, 5.96, 24.13], [-8.21, 4.86, 26.0], [-4.17, 7.16, 27.45], [-1.42, 3.46, 49.08], [-2.16, 5.6, 49.17], [-0.51, 6.56, 48.41], [-1.27, 1.41, 48.18], [-8.03, 4.29, 48.1], [-4.15, 0.55, 46.99], [-2.46, 3.56, 47.27], [-3.62, 5.49, 46.97], [-6.18, 1.04, 46.53], [-1.6, 6.43, 46.57], [-5.64, 3.24, 46.36], [-2.23, 1.55, 46.26], [-7.47, 4.16, 45.9], [-6.34, 6.12, 45.66], [-0.09, 2.02, 45.4], [-3.51, 5.29, 44.76], [-5.72, 1.24, 44.45], [-4.45, 3.01, 44.18], [-1.5, 5.67, 43.84], [-6.22, 4.08, 43.73], [-2.09, 0.66, 43.68], [-5.65, 6.26, 43.61], [-0.32, 1.76, 43.22], [-1.53, 3.54, 42.93], [-7.63, 6.63, 42.73], [-4.32, 2.74, 41.97], [-2.13, 5.84, 41.76], [-3.35, 0.45, 41.47], [-6.31, 3.19, 41.1], [-1.57, 1.55, 41.03], [-5.69, 5.39, 40.95], [-2.19, 3.7, 40.87], [-7.49, 6.42, 40.5], [-6.35, 1.09, 40.19], [-0.19, 4.14, 40.0], [-3.47, 0.32, 39.24], [-5.6, 3.37, 39.06], [-4.45, 5.22, 38.74], [-1.47, 0.75, 38.38], [-6.25, 6.24, 38.3], [-2.09, 2.91, 38.22], [-5.64, 1.27, 38.15], [-0.32, 4.0, 37.77], [-1.53, 5.79, 37.48], [-7.63, 1.71, 37.28], [-4.32, 4.99, 36.52], [-2.13, 0.91, 36.31], [-3.35, 2.7, 36.02], [-6.29, 5.37, 35.64], [-1.57, 3.79, 35.59], [-5.72, 0.38, 35.52], [-2.16, 5.96, 35.41], [-7.5, 1.45, 35.07], [-6.23, 3.21, 34.79], [-0.15, 6.32, 34.48], [-3.58, 2.47, 33.85], [-5.59, 5.51, 33.58], [-4.47, 0.3, 33.36], [-1.43, 2.94, 33.02], [-6.3, 1.2, 32.89], [-2.05, 5.22, 32.67], [-5.78, 3.4, 32.7], [-0.01, 6.15, 32.29], [-1.16, 0.9, 32.03], [-7.79, 3.89, 32.26], [-3.9, 0.19, 31.17], [-2.41, 3.06, 31.11], [-3.17, 5.09, 30.84], [-1.51, 6.01, 30.05], [-2.21, 1.04, 30.22]], "largest_force_eV_per_A": 0.054}, "notes_on_the_results": {"warnings": ["Spin–orbit coupling may close or invert Ge₄As₂Te₇'s gap, so its edges may be out by a few tenths of an eV.", "Bi₂O₃'s bare levels, and so the dipole, are those of its partly filled plane, and may be far from a real surface's. So may the line-up, where the crystals hardly bond.", "The comparison with measurements had no search of the whole zone, and took every spin–orbit shift from r²SCAN, so it doesn't test how the edges of Ge₄As₂Te₇ and Bi₂O₃ are found here."]}, "run_times": ["structure search with the learned potential PET-MAD and D3 (122 atoms): 347 s on 16 vCPUs (AMD EPYC).", "r²SCAN+rVV10 potentials and edges of a bulk crystal in our DFT code, 2 runs (13 to 20 atoms): 8 s each on 16 vCPUs (AMD EPYC).", "HSE06 band edges of a bulk crystal in our DFT code (13 atoms): 43 s on 16 vCPUs (AMD EPYC).", "HSE06 band edges of a bulk crystal in our DFT code (20 atoms): 19 s on 60 vCPUs (Intel Xeon).", "r²SCAN+rVV10 relaxation of a slab in our DFT code, 3 runs (52 to 122 atoms): 29 to 684 s each on 16 vCPUs (AMD EPYC, Intel Xeon).", "r²SCAN+rVV10 single point of a slab in our DFT code, 3 runs (52 to 122 atoms): 64 to 487 s each on 16 vCPUs (Intel Xeon).", "HSE06 band edges of Ge₄As₂Te₇, at listed points and over the zone, in our DFT code (13 atoms): 103 s on 16 vCPUs (AMD EPYC).", "HSE06 band edges of Ge₄As₂Te₇ over the zone, without and with spin–orbit coupling, each started from r²SCAN, in our DFT code (13 atoms): 436 s on 16 vCPUs (Intel Xeon).", "HSE06 band edges of Bi₂O₃, at listed points and over the zone, in our DFT code (20 atoms): 18 s on 16 vCPUs (AMD EPYC).", "HSE06 band edges of Bi₂O₃ over the zone, without and with spin–orbit coupling, each started from r²SCAN, in our DFT code (20 atoms): 169 s on 16 vCPUs (Intel Xeon)."]}